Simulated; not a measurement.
{"series": "Ni clusters on bare wurtzite ZnO(10-10)", "what_changes": "the number of atoms", "about": "These values are gathered from the members' own records, and the series may have further members that aren't given here. A pair of members is compared in the methods that have both. The methods disagree on it if two put it in opposite orders, each by more than any stated margin, and it's otherwise too close to tell if one is within that margin. Signs are counted likewise. A percentage is null where the mean size is within the margin. Agreement between methods doesn't show that they're right.", "quantities": [{"quantity": "binding of the last atom, against a lone adatom, in eV", "methods_and_checks": ["Slab DFT in our DFT code, on the lowest flat and heaped clusters that a search with learned potentials and DFT found. Each semilocal method relaxed those, and any hybrid's or VASP's values are single points. A positive binding is a gain. One that breaks or much stretches a bond of the slab counts as reacted, and is used only where no other was found, or where most clusters react. A cluster is heaped if an atom sits on top of others, or stands over 1.2 Å above one and clearly further from the slab, so an upright one counts. Any other is called flat, and can be tilted, puckered or even three-dimensional. Either may be a saddle. This method missed our own marks against measurements. In r²SCAN+rVV10, dimers' binding on metals had a median error of 47% (0.09 eV; always guessing the measured median gives 34%), too strong in 6 of 14, with the right sign in 10 of 11 changes over 0.1 eV. Lone atoms' binding, nearly all on metals, had a median error of 26% (0.53 eV; always guessing the measured median gives 15%), too strong in 21 of 26, with the right sign in 48 of 62 changes over 0.1 eV. Whether the flat cluster of six is the lower gave the observed wetting in 50 of 59 pairs, and wrongly said 'wets' in 9 and 'does not wet' in 0, while guessing that metals alone are wetted gets 50. No nitride, silica or passivated face was among these. The search can miss a form's lowest cluster, and the slab, its mesh or a sheet's cell can be too small. A search of twice the effort from another seed, on 25 random pairs whose surface mostly stays intact, ended over 0.1 eV lower for 8 of 129 structures and as much higher for 1 (by at most 1.2 eV, or 11% of that one's binding against free atoms). It found 6 forms that the first hadn't, and missed 3. With a denser mesh (and a metal one layer thicker) or a wider sheet, the binding per atom of 12 clusters of four against free atoms moved by at most 0.09 eV (2%). Heaped less flat moved by at most 0.11 eV (10% of its mean size), but for one case whose new search missed the lowest heap, by 2.0 eV."], "members": [{"member": "2 atoms", "note": "Its own record lists doubts.", "r²SCAN+rVV10": 1.05, "PBEsol": 0.99, "rev-vdW-DF2": 1.08, "HSE06+D3(BJ)": 1.07}, {"member": "3 atoms", "note": "A reacted structure lies 0.4 eV lower in r²SCAN+rVV10. Its own record lists doubts.", "r²SCAN+rVV10": 0.94, "PBEsol": 1.47, "rev-vdW-DF2": 1.25}, {"member": "4 atoms", "note": "Its flat form's atoms differ in height by 0.9 Å, so that form isn't a level layer. Its own record lists doubts.", "r²SCAN+rVV10": 0.85, "PBEsol": 1.0, "rev-vdW-DF2": 0.84}, {"member": "5 atoms", "note": "Its own record lists doubts.", "r²SCAN+rVV10": 1.43, "PBEsol": 1.65, "rev-vdW-DF2": 1.46}, {"member": "6 atoms", "note": "Its own record lists doubts.", "r²SCAN+rVV10": 1.06, "PBEsol": 1.24, "rev-vdW-DF2": 1.17}], "agreement": {"margin": 0.05, "all methods": {"on_each_member's_sign": {"agree": 5, "disagree": 0}, "on_each_pair's_order": {"agree": 6, "disagree": 2, "too_close_to_tell": 2}}, "PBEsol against r²SCAN+rVV10": {"on_each_member's_sign": {"agree": 5, "disagree": 0}, "on_each_pair's_order": {"agree": 6, "disagree": 2, "too_close_to_tell": 2}, "mean_difference": 0.204, "mean_absolute_difference_as_percent_of_the_mean_size": 21.4, "mean_absolute_difference_in_changes_between_members_as_percent_of_their_mean_size": 97.7}, "rev-vdW-DF2 against r²SCAN+rVV10": {"on_each_member's_sign": {"agree": 5, "disagree": 0}, "on_each_pair's_order": {"agree": 7, "disagree": 2, "too_close_to_tell": 1}, "mean_difference": 0.094, "mean_absolute_difference_as_percent_of_the_mean_size": 9.2, "mean_absolute_difference_in_changes_between_members_as_percent_of_their_mean_size": 56.2}}}, {"quantity": "energy per atom over the bulk metal, in eV", "methods_and_checks": ["Slab DFT in our DFT code, on the lowest flat and heaped clusters that a search with learned potentials and DFT found. Each semilocal method relaxed those, and any hybrid's or VASP's values are single points. A positive binding is a gain. One that breaks or much stretches a bond of the slab counts as reacted, and is used only where no other was found, or where most clusters react. A cluster is heaped if an atom sits on top of others, or stands over 1.2 Å above one and clearly further from the slab, so an upright one counts. Any other is called flat, and can be tilted, puckered or even three-dimensional. Either may be a saddle. This method missed our own marks against measurements. In r²SCAN+rVV10, dimers' binding on metals had a median error of 47% (0.09 eV; always guessing the measured median gives 34%), too strong in 6 of 14, with the right sign in 10 of 11 changes over 0.1 eV. Lone atoms' binding, nearly all on metals, had a median error of 26% (0.53 eV; always guessing the measured median gives 15%), too strong in 21 of 26, with the right sign in 48 of 62 changes over 0.1 eV. Whether the flat cluster of six is the lower gave the observed wetting in 50 of 59 pairs, and wrongly said 'wets' in 9 and 'does not wet' in 0, while guessing that metals alone are wetted gets 50. No nitride, silica or passivated face was among these. The search can miss a form's lowest cluster, and the slab, its mesh or a sheet's cell can be too small. A search of twice the effort from another seed, on 25 random pairs whose surface mostly stays intact, ended over 0.1 eV lower for 8 of 129 structures and as much higher for 1 (by at most 1.2 eV, or 11% of that one's binding against free atoms). It found 6 forms that the first hadn't, and missed 3. With a denser mesh (and a metal one layer thicker) or a wider sheet, the binding per atom of 12 clusters of four against free atoms moved by at most 0.09 eV (2%). Heaped less flat moved by at most 0.11 eV (10% of its mean size), but for one case whose new search missed the lowest heap, by 2.0 eV."], "members": [{"member": "2 atoms", "note": "Its own record lists doubts.", "r²SCAN+rVV10": 1.77, "PBEsol": 2.11, "rev-vdW-DF2": 1.8}, {"member": "3 atoms", "note": "A reacted structure lies 0.4 eV lower in r²SCAN+rVV10. Its own record lists doubts.", "r²SCAN+rVV10": 1.63, "PBEsol": 1.79, "rev-vdW-DF2": 1.57}, {"member": "4 atoms", "note": "Its flat form's atoms differ in height by 0.9 Å, so that form isn't a level layer. Its own record lists doubts.", "r²SCAN+rVV10": 1.58, "PBEsol": 1.74, "rev-vdW-DF2": 1.55}, {"member": "5 atoms", "note": "Its own record lists doubts.", "r²SCAN+rVV10": 1.44, "PBEsol": 1.59, "rev-vdW-DF2": 1.42}, {"member": "6 atoms", "note": "Its own record lists doubts.", "r²SCAN+rVV10": 1.4, "PBEsol": 1.55, "rev-vdW-DF2": 1.38}], "agreement": {"margin": 0.04, "all methods": {"on_each_member's_sign": {"agree": 5, "disagree": 0}, "on_each_pair's_order": {"agree": 8, "disagree": 0, "too_close_to_tell": 2}}, "PBEsol against r²SCAN+rVV10": {"on_each_member's_sign": {"agree": 5, "disagree": 0}, "on_each_pair's_order": {"agree": 9, "disagree": 0, "too_close_to_tell": 1}, "mean_difference": 0.192, "mean_absolute_difference_as_percent_of_the_mean_size": 12.3, "mean_absolute_difference_in_changes_between_members_as_percent_of_their_mean_size": 41.9}, "rev-vdW-DF2 against r²SCAN+rVV10": {"on_each_member's_sign": {"agree": 5, "disagree": 0}, "on_each_pair's_order": {"agree": 8, "disagree": 0, "too_close_to_tell": 2}, "mean_difference": -0.02, "mean_absolute_difference_as_percent_of_the_mean_size": 2.0, "mean_absolute_difference_in_changes_between_members_as_percent_of_their_mean_size": 20.4}}}, {"quantity": "heaped less flat, for the whole cluster (positive if flat is lower), in eV", "methods_and_checks": ["Slab DFT in our DFT code, on the lowest flat and heaped clusters that a search with learned potentials and DFT found. Each semilocal method relaxed those, and any hybrid's or VASP's values are single points. A positive binding is a gain. One that breaks or much stretches a bond of the slab counts as reacted, and is used only where no other was found, or where most clusters react. A cluster is heaped if an atom sits on top of others, or stands over 1.2 Å above one and clearly further from the slab, so an upright one counts. Any other is called flat, and can be tilted, puckered or even three-dimensional. Either may be a saddle. This method missed our own marks against measurements. In r²SCAN+rVV10, dimers' binding on metals had a median error of 47% (0.09 eV; always guessing the measured median gives 34%), too strong in 6 of 14, with the right sign in 10 of 11 changes over 0.1 eV. Lone atoms' binding, nearly all on metals, had a median error of 26% (0.53 eV; always guessing the measured median gives 15%), too strong in 21 of 26, with the right sign in 48 of 62 changes over 0.1 eV. Whether the flat cluster of six is the lower gave the observed wetting in 50 of 59 pairs, and wrongly said 'wets' in 9 and 'does not wet' in 0, while guessing that metals alone are wetted gets 50. No nitride, silica or passivated face was among these. The search can miss a form's lowest cluster, and the slab, its mesh or a sheet's cell can be too small. A search of twice the effort from another seed, on 25 random pairs whose surface mostly stays intact, ended over 0.1 eV lower for 8 of 129 structures and as much higher for 1 (by at most 1.2 eV, or 11% of that one's binding against free atoms). It found 6 forms that the first hadn't, and missed 3. With a denser mesh (and a metal one layer thicker) or a wider sheet, the binding per atom of 12 clusters of four against free atoms moved by at most 0.09 eV (2%). Heaped less flat moved by at most 0.11 eV (10% of its mean size), but for one case whose new search missed the lowest heap, by 2.0 eV."], "members": [{"member": "3 atoms", "note": "A reacted structure lies 0.4 eV lower in r²SCAN+rVV10. Its own record lists doubts.", "r²SCAN+rVV10": 1.2, "rev-vdW-DF2": 1.04}, {"member": "4 atoms", "note": "Its flat form's atoms differ in height by 0.9 Å, so that form isn't a level layer. Its own record lists doubts.", "r²SCAN+rVV10": 0.14, "PBEsol": 0.06, "HSE06+D3(BJ)": 0.59}, {"member": "5 atoms", "note": "Its own record lists doubts.", "r²SCAN+rVV10": 0.28, "PBEsol": -0.46, "rev-vdW-DF2": -0.3}, {"member": "6 atoms", "note": "Its own record lists doubts.", "r²SCAN+rVV10": 0.14, "PBEsol": -0.18, "rev-vdW-DF2": -0.12, "HSE06+D3(BJ)": 0.56}], "agreement": {"margin": 0.05, "all methods": {"on_each_member's_sign": {"agree": 2, "disagree": 2}, "on_each_pair's_order": {"agree": 2, "disagree": 2, "too_close_to_tell": 1}}, "rev-vdW-DF2 against r²SCAN+rVV10": {"on_each_member's_sign": {"agree": 1, "disagree": 2}, "on_each_pair's_order": {"agree": 2, "disagree": 1}, "mean_difference": -0.333, "mean_absolute_difference_as_percent_of_the_mean_size": 61.7, "mean_absolute_difference_in_changes_between_members_as_percent_of_their_mean_size": 39.6}, "PBEsol against r²SCAN+rVV10": {"on_each_member's_sign": {"agree": 1, "disagree": 2}, "on_each_pair's_order": {"agree": 0, "disagree": 2, "too_close_to_tell": 1}, "mean_difference": -0.38, "mean_absolute_difference_as_percent_of_the_mean_size": 203.6, "mean_absolute_difference_in_changes_between_members_as_percent_of_their_mean_size": 471.4}, "HSE06+D3(BJ) against r²SCAN+rVV10": {"on_each_member's_sign": {"agree": 2, "disagree": 0}, "on_each_pair's_order": {"agree": 0, "disagree": 0, "too_close_to_tell": 1}, "mean_difference": 0.435, "mean_absolute_difference_as_percent_of_the_mean_size": 310.7, "mean_absolute_difference_in_changes_between_members_as_percent_of_their_mean_size": null}}}]}